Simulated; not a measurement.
{"series": "Adsorption of the compounds SiX4 on amorphous Si₃N₄ with 4.3 NH₂ and 4.3 NH per nm², beyond DFT", "what_changes": "the ligands", "about": "These values are gathered from the members' own records, and the series may have further members that aren't given here. A pair of members is compared in the methods that have both. The methods disagree on it if two put it in opposite orders, each by more than any stated margin, and it's otherwise too close to tell if one is within that margin. Signs are counted likewise. A percentage is null where the mean size is within the margin. Agreement between methods doesn't show that they're right.", "quantities": [{"quantity": "adsorption energy, in eV", "methods_and_checks": ["Plane-wave PAW DFT, with one adsorbate in a periodic slab's cell. A learned potential proposed the poses, r²SCAN+rVV10 relaxed the best, and the other functionals took its lowest structure, which they relaxed again on metals and left as it was elsewhere, so another form may be lower in them. Each value is for the lowest structure found in which the adsorbate stays whole, counted from the clean slab and the free adsorbate, and is negative for binding. A member that reacted in every start, or in effect in its lowest structure, is missing. Reactions weren't searched for and no barrier was calculated, so a member with no remark on a lower product may be only metastable too. Members can also differ in their cell, as each one's coverage shows, and unlike surfaces in their slab's thickness and in how fully they're ended. The methods beyond DFT are single points on r²SCAN+rVV10's structures. The RPA takes the whole slab and PBEsol's orbitals, and rSE adds renormalised single excitations. A CCSD(T)-corrected value is RPA+rSE's on the slab, or failing that r²SCAN+rVV10's, plus CCSD(T)'s difference from it on a capped cluster."], "members": [{"member": "SiH4", "note": "0.9 per nm²; no bond to the surface; counted from a metastable form of the clean slab; in r²SCAN+rVV10 its class is unchecked against measurements; in CCSD(T) its class is unchecked against measurements", "CCSD(T)-corrected": -0.32, "RPA+rSE": -0.35, "RPA": -0.23, "r²SCAN+rVV10": -0.37, "rev-vdW-DF2": -0.34, "RPBE-D3": -0.39, "HSE06-D3": -0.48, "ωB97M-V": -0.42}, {"member": "SiCl4", "note": "0.9 per nm²; Si bonded to the surface's N at 1.70 Å, hydrogen-bonded, with 1 N–H bond of the slab opened; counted from a metastable form of the clean slab; in r²SCAN+rVV10 its class is unchecked against measurements; in RPA+rSE its class is unchecked against measurements", "RPA+rSE": -1.01, "RPA": -0.79, "r²SCAN+rVV10": -1.07, "rev-vdW-DF2": -1.02, "RPBE-D3": -0.95, "HSE06-D3": -1.34, "ωB97M-V": -1.14}], "agreement": {"margin": 0.05, "all methods": {"on_each_member's_sign": {"agree": 2, "disagree": 0}, "on_each_pair's_order": {"agree": 1, "disagree": 0}}, "RPA against RPA+rSE": {"on_each_member's_sign": {"agree": 2, "disagree": 0}, "on_each_pair's_order": {"agree": 1, "disagree": 0}, "mean_difference": 0.17, "mean_absolute_difference_as_percent_of_the_mean_size": 25.0, "mean_absolute_difference_in_changes_between_members_as_percent_of_their_mean_size": 15.2}, "r²SCAN+rVV10 against RPA+rSE": {"on_each_member's_sign": {"agree": 2, "disagree": 0}, "on_each_pair's_order": {"agree": 1, "disagree": 0}, "mean_difference": -0.04, "mean_absolute_difference_as_percent_of_the_mean_size": 5.9, "mean_absolute_difference_in_changes_between_members_as_percent_of_their_mean_size": 6.1}, "rev-vdW-DF2 against RPA+rSE": {"on_each_member's_sign": {"agree": 2, "disagree": 0}, "on_each_pair's_order": {"agree": 1, "disagree": 0}, "mean_difference": 0.0, "mean_absolute_difference_as_percent_of_the_mean_size": 1.5, "mean_absolute_difference_in_changes_between_members_as_percent_of_their_mean_size": 3.0}, "RPBE-D3 against RPA+rSE": {"on_each_member's_sign": {"agree": 2, "disagree": 0}, "on_each_pair's_order": {"agree": 1, "disagree": 0}, "mean_difference": 0.01, "mean_absolute_difference_as_percent_of_the_mean_size": 7.4, "mean_absolute_difference_in_changes_between_members_as_percent_of_their_mean_size": 15.2}, "HSE06-D3 against RPA+rSE": {"on_each_member's_sign": {"agree": 2, "disagree": 0}, "on_each_pair's_order": {"agree": 1, "disagree": 0}, "mean_difference": -0.23, "mean_absolute_difference_as_percent_of_the_mean_size": 33.8, "mean_absolute_difference_in_changes_between_members_as_percent_of_their_mean_size": 30.3}, "ωB97M-V against RPA+rSE": {"on_each_member's_sign": {"agree": 2, "disagree": 0}, "on_each_pair's_order": {"agree": 1, "disagree": 0}, "mean_difference": -0.1, "mean_absolute_difference_as_percent_of_the_mean_size": 14.7, "mean_absolute_difference_in_changes_between_members_as_percent_of_their_mean_size": 9.1}}}]}